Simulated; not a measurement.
{"material": "R-3m CuCrO₂(1-102) on Fm-3m GeTe(100)", "family": "junctions of semiconductors and insulators", "design": {"substrate": "GeTe Fm-3m", "film": "CuCrO2", "fit": 1}, "method": "One abrupt interface between two stoichiometric slabs in vacuum, at 0 K, with the film strained to the substrate. Indices are on the axes of each space group's standard setting. Each crystal was relaxed beforehand in r²SCAN+rVV10 in VASP. The learned potential PET-MAD ranked its faces and endings, and with D3 chose the arrangement, and but for magnetic metals and some other magnets set the film's thinning and inner displacements and each slab's far face, which DFT holds as they are. r²SCAN+rVV10 in our DFT code (PAW, 480 eV, dipole correction) relaxed up to 6 Å on each side of the interface, and the same atoms of each slab alone, for up to three pairs of endings. The values are those of the pair with the highest work of separation less the cost of its two cuts, which is the potential's less what the bare slabs gain in DFT. Band edges are those of the unstrained bulk crystals in HSE06, plus any spin–orbit shift from r²SCAN in VASP, lined up by the atoms' potentials in each slab's middle, and followed to the interface along any field there.", "check_against_measurements": {"summary": "The valence offsets were compared with published measurements on 103 pairs, whatever face was measured, and the conduction offsets on 40, many of them derived from measured gaps. They were 0.91 and 0.93 eV off (root mean square). Half of the valence offsets were within 0.38 eV, but 19 missed by over 1 eV, and the worst by 3.9 eV. Sorted afterwards, those with a face that is said to be made neutral by a partly filled plane, or with a warning of a field, did no better than predicting no change, and those with a gap of over 6 eV were about 1.2 eV off. The work and the dipole are unchecked. About a fifth of the library was added after this comparison: most of its magnets, ordered alloys and semimetals, every crystal of over 24 atoms, and those with Pr, Nd or a noble gas.", "properties": {"valence offset": {"bar": "missed, with a mean error in a change of 0.92 eV, against a bar of 0.35 and 1.76 for predicting no change", "least_change_taken_as_resolved": "0.95 eV"}, "conduction offset": {"bar": "missed, with a mean error in a change of 0.70 eV, against a bar of 0.35 and 1.42 for predicting no change", "least_change_taken_as_resolved": "0.95 eV"}}}, "known_limit": "Our DFT code often warns that a k-mesh, which is shifted off Γ, lacks the crystal's symmetry. For 107 bulk crystals with that warning, the HSE06 gaps were within 0.1 eV of VASP's. Its effect on the slabs is untested.", "warnings": ["Spin–orbit coupling may close or invert GeTe's gap, which these edges don't allow for, so they may be out by a few tenths of an eV.", "HSE06 can miss a magnet's gap by over 1 eV. It makes those of iron(III)'s and chromium(III)'s oxides too wide, and those of manganese(II)'s compounds too narrow.", "Nothing tests how far the two crystals would react in time, or whether this interface could be grown. Other faces, endings or oxygen contents can give very different values."], "substrate": {"formula": "GeTe", "space_group": "Fm-3m", "lattice_lengths_A": [5.945, 5.945, 5.945], "face": "(100)", "cells_in_the_ending": 1, "outer_planes_before_relaxing": "GeTe, GeTe at 3.0 Å", "on_the_relaxed_bare_face": "each element's outermost atom lies at a depth of 0.0 Å for Te and 0.2 Å for Ge", "hse06_gap_eV": 0.28, "r2scan_rvv10_gap_without_spin_orbit_coupling_eV": 0.12, "spin_orbit_coupling_included": true, "bare_ionisation_energy_eV": 4.32, "bare_electron_affinity_eV": 4.04}, "film": {"formula": "CuCrO2", "space_group": "R-3m", "lattice_lengths_A": [2.933, 2.933, 17.195], "face": "(1-102)", "cells_in_the_ending": 1, "outer_planes_before_relaxing": "O, CuCr at 0.5 Å, O at 1.0 Å, O at 2.4 Å", "on_the_relaxed_bare_face": "each element's outermost atom lies at a depth of 0.0 Å for O, 0.5 Å for Cr and 0.5 Å for Cu", "space_group_note": "The group is that without the spins. The cell was relaxed in a magnetic order of lower symmetry.", "note": "The lattice lengths are the unstrained crystal's, and the bare levels the strained film's.", "hse06_gap_eV": 3.26, "r2scan_rvv10_gap_without_spin_orbit_coupling_eV": 1.89, "spin_orbit_coupling_included": false, "bare_ionisation_energy_eV": 5.77, "bare_electron_affinity_eV": 2.51}, "fit": "2 cells of CuCrO₂(1-102) on 2 of GeTe(100), with [1-10-1] along [001], in 35.3 Å² and 96 atoms; the film is strained by +0.1% and −0.3% in the plane and +0.3% along its normal", "values": {"valence_offset_eV": -1.05, "conduction_offset_eV": 1.93, "work_of_separation_J_per_m2": 0.7, "shortest_distance_across_A": 2.92, "interface_dipole_eV": 0.4, "alignment": "straddling (type I), with the lower conduction edge in GeTe and the higher valence edge in GeTe"}, "standard_errors": {}, "definitions": {"valence_offset_eV": "The film's valence edge less the substrate's.", "conduction_offset_eV": "The film's conduction edge less the substrate's.", "work_of_separation_J_per_m2": "The energy to part the interface into two relaxed slabs, with the film still strained.", "shortest_distance_across_A": "The shortest distance between an atom of the substrate and one of the film.", "interface_dipole_eV": "How far joining raises the film's levels against the substrate's, from where a common vacuum level puts them."}, "search": ["the learned potential PET-MAD, with D3's dispersion, relaxed 32 placings, and has a work of separation of 0.51 J/m² for this one", "GeTe ends, before relaxing and in one cell of its face, in GeTe, GeTe at 3.0 Å", "CuCrO₂ ends, before relaxing and in one cell of its face, in O, CuCr at 0.5 Å, O at 1.0 Å, O at 2.4 Å", "the potential has no spin, and was given Ga in place of Cr"], "other_endings": [], "bonding": "shortest distance across 2.92 Å (Cr–Te, the film's atom first); contacts within 1.17 times their covalent radii and 0.7 Å of both atoms' shortest: Cr–Te 2.8 per nm² at 2.92 Å, Cr–Ge 2.8 per nm² at 3.02 Å", "magnetism": ["bulk CuCrO₂ is antiferromagnetic, with 2.8 µB on Cr, which came lowest from 4 collinear starts in VASP's r²SCAN before it was relaxed, though another nearly ties with it; longer and non-collinear orders weren't tried, and the real crystal's may differ", "in our DFT code's spheres, which differ from VASP's, its magnetic atoms nearest the interface have 2.3 to 2.4 µB on Cr, against 2.4 µB on Cr at the bare face; inside the slab they have 2.4 µB on Cr", "CuCrO₂'s cells are counted as magnetic ones, and its slab's moments needn't cancel", "CuCrO₂'s edges leave out spin–orbit coupling", "with spins started as in the bulk, the joined cell has 0.0 µB, and its parts 0.0"], "moments_of_the_structures_atoms_bohr_magnetons": [0.0, -0.0, -0.0, -0.0, 0.0, -0.0, 0.0, -0.0, 0.0, -0.0, 0.0, -0.0, -0.0, -0.0, 0.01, -0.01, 0.0, -0.0, 0.0, -0.0, -0.0, -0.0, 0.0, -0.0, 0.0, -0.0, 0.0, -0.0, 0.0, -0.01, 0.0, -0.0, -0.01, 0.01, -2.32, -0.01, 0.01, 2.39, -0.01, 0.0, -0.0, 0.02, -2.38, -0.0, 0.0, 2.38, -0.02, 0.0, -0.0, 0.02, -2.38, -0.0, 0.0, 2.38, -0.02, 0.0, -0.0, 0.01, -2.39, -0.01, 0.01, 2.34, -0.02, 0.01, -0.01, 0.01, -2.32, -0.01, 0.01, 2.39, -0.01, 0.0, -0.0, 0.02, -2.38, -0.0, 0.0, 2.38, -0.02, 0.0, -0.0, 0.02, -2.38, -0.0, 0.0, 2.38, -0.02, 0.0, -0.0, 0.02, -2.39, -0.01, 0.01, 2.35, -0.02, 0.01], "structure": {"cell_A": [[4.204, 4.204, 0.0], [-4.204, 4.204, 0.0], [0.0, 0.0, 56.0]], "symbols": "Ge Te Ge Te Ge Te Ge Te Ge Te Ge Te Ge Te Ge Te Ge Te Ge Te Ge Te Ge Te Ge Te Ge Te Ge Te Ge Te O Cu Cr O O Cr Cu O O Cu Cr O O Cr Cu O O Cu Cr O O Cr Cu O O Cu Cr O O Cr Cu O O Cu Cr O O Cr Cu O O Cu Cr O O Cr Cu O O Cu Cr O O Cr Cu O O Cu Cr O O Cr Cu O", "substrate_atoms": 32, "positions_from_the_learned_potential_A": [[2.1, 2.27, 7.49], [0.0, 8.29, 7.32], [-0.0, 0.09, 10.15], [-2.1, 6.2, 10.27], [2.1, 2.1, 13.3], [0.0, 0.0, 13.3], [0.0, 0.0, 16.27], [2.1, 2.1, 16.27], [2.1, 2.1, 19.24], [0.0, 0.0, 19.24], [0.0, 0.0, 22.21], [2.1, 2.1, 22.21], [-2.11, 6.2, 25.22], [-0.03, 0.09, 25.25], [0.07, 8.23, 28.11], [2.12, 2.27, 28.12], [-2.1, 2.27, 7.49], [0.0, 4.08, 7.32], [-0.0, 4.3, 10.15], [2.1, 6.2, 10.27], [2.1, 6.31, 13.3], [0.0, 4.2, 13.3], [-0.0, 4.2, 16.27], [2.1, 6.31, 16.27], [2.1, 6.31, 19.24], [-0.0, 4.2, 19.24], [-0.0, 4.2, 22.21], [2.1, 6.31, 22.21], [-2.02, 2.08, 25.29], [-0.1, 4.23, 25.28], [0.23, 4.23, 28.06], [1.99, 6.31, 28.07], [-0.15, 4.24, 48.68], [1.1, 5.48, 48.1], [0.19, 2.48, 48.09], [-1.82, 2.56, 47.71], [0.38, 2.66, 46.17], [-1.54, 2.85, 45.73], [1.63, 3.91, 45.67], [2.88, 5.16, 45.19], [-1.2, 3.2, 43.78], [0.07, 4.43, 43.26], [-0.98, 1.28, 43.26], [1.34, 5.66, 42.75], [-0.64, 1.66, 41.34], [1.68, 6.04, 40.83], [0.63, 2.89, 40.83], [1.9, 4.11, 40.31], [-2.18, 2.22, 38.91], [-0.91, 3.45, 38.39], [2.24, 4.5, 38.39], [0.36, 4.67, 37.87], [2.58, 4.88, 36.47], [0.7, 5.06, 35.95], [-0.35, 1.91, 35.95], [0.91, 3.15, 35.43], [1.03, 5.39, 34.02], [-1.92, 2.44, 33.55], [1.24, 3.49, 33.48], [-0.67, 3.69, 33.04], [1.52, 3.79, 31.51], [-0.47, 3.89, 31.11], [2.81, 5.05, 31.1], [-0.16, 2.1, 30.62], [1.95, 2.14, 48.68], [3.2, 3.38, 48.1], [-1.91, 4.58, 48.09], [0.28, 0.46, 47.71], [-1.72, 4.76, 46.17], [0.57, 0.75, 45.73], [-0.47, 6.01, 45.67], [0.78, 7.26, 45.19], [0.9, 1.1, 43.78], [2.17, 2.33, 43.26], [-3.08, 3.38, 43.26], [3.44, 3.56, 42.75], [-2.74, 3.76, 41.34], [3.78, 3.94, 40.83], [-1.47, 4.99, 40.83], [-0.2, 6.22, 40.31], [-0.08, 0.12, 38.91], [1.19, 1.35, 38.39], [0.14, 6.6, 38.39], [2.46, 2.57, 37.87], [0.48, 6.99, 36.47], [2.8, 2.96, 35.95], [-2.45, 4.01, 35.95], [-1.2, 5.26, 35.43], [3.14, 3.29, 34.02], [0.19, 0.34, 33.52], [-0.86, 5.6, 33.49], [1.44, 1.59, 33.02], [-0.57, 5.87, 31.51], [1.66, 1.81, 31.06], [0.69, 7.16, 31.1], [-2.26, 4.19, 30.62]], "relaxed_positions_A": [[2.1, 2.27, 7.49], [0.0, 8.29, 7.32], [-0.0, 0.09, 10.15], [-2.1, 6.2, 10.27], [2.1, 2.1, 13.3], [0.0, 0.0, 13.3], [0.0, 0.0, 16.27], [2.1, 2.1, 16.27], [2.1, 2.1, 19.24], [0.0, 0.0, 19.24], [0.0, 0.0, 22.21], [2.1, 2.1, 22.21], [-2.01, 6.25, 25.25], [-0.09, 0.02, 25.28], [0.16, 8.27, 28.21], [2.06, 2.18, 28.16], [-2.1, 2.27, 7.49], [0.0, 4.08, 7.32], [-0.0, 4.3, 10.15], [2.1, 6.2, 10.27], [2.1, 6.31, 13.3], [0.0, 4.2, 13.3], [0.0, 4.2, 16.27], [2.1, 6.31, 16.27], [2.1, 6.31, 19.24], [0.0, 4.2, 19.24], [0.0, 4.2, 22.21], [2.1, 6.31, 22.21], [-2.02, 2.03, 25.33], [-0.09, 4.22, 25.33], [0.26, 4.21, 28.14], [2.04, 6.29, 28.08], [-0.16, 4.22, 48.61], [1.09, 5.46, 48.03], [0.18, 2.46, 48.02], [-1.83, 2.55, 47.63], [0.37, 2.64, 46.1], [-1.55, 2.83, 45.65], [1.62, 3.89, 45.6], [2.87, 5.14, 45.12], [-1.21, 3.19, 43.71], [0.06, 4.41, 43.19], [-0.99, 1.26, 43.19], [1.33, 5.64, 42.67], [-0.65, 1.65, 41.27], [1.67, 6.02, 40.75], [0.62, 2.87, 40.75], [1.89, 4.1, 40.24], [-2.19, 2.21, 38.83], [-0.92, 3.43, 38.32], [2.23, 4.48, 38.32], [0.35, 4.66, 37.8], [2.57, 4.87, 36.4], [0.69, 5.04, 35.88], [-0.36, 1.89, 35.88], [0.88, 3.14, 35.36], [1.04, 5.39, 33.96], [-1.92, 2.43, 33.46], [1.24, 3.49, 33.44], [-0.67, 3.69, 32.97], [1.54, 3.81, 31.5], [-0.43, 3.93, 31.06], [2.82, 5.05, 31.13], [-0.16, 2.09, 30.64], [1.94, 2.12, 48.61], [3.19, 3.36, 48.03], [-1.92, 4.56, 48.02], [0.27, 0.44, 47.63], [-1.73, 4.75, 46.1], [0.56, 0.73, 45.65], [-0.48, 5.99, 45.6], [0.77, 7.25, 45.12], [0.89, 1.09, 43.71], [2.16, 2.31, 43.19], [-3.09, 3.36, 43.19], [3.43, 3.54, 42.67], [-2.75, 3.75, 41.27], [3.77, 3.92, 40.75], [-1.48, 4.97, 40.75], [-0.21, 6.2, 40.24], [-0.09, 0.1, 38.83], [1.18, 1.33, 38.32], [0.13, 6.58, 38.32], [2.45, 2.56, 37.8], [0.47, 6.97, 36.4], [2.79, 2.94, 35.88], [-2.46, 3.99, 35.88], [-1.22, 5.24, 35.36], [3.14, 3.29, 33.96], [0.18, 0.34, 33.46], [-0.87, 5.6, 33.44], [1.43, 1.58, 32.96], [-0.56, 5.9, 31.5], [1.7, 1.86, 31.04], [0.68, 7.18, 31.1], [-2.27, 4.19, 30.63]], "largest_force_eV_per_A": 0.055}, "run_times": ["structure search with the learned potential PET-MAD and D3 (96 atoms): 242 s on 16 vCPUs (AMD EPYC).", "r²SCAN+rVV10 potentials and edges of a bulk crystal in our DFT code, 2 runs (2 to 8 atoms): 3 to 12 s each on 16 vCPUs (AMD EPYC).", "HSE06 band edges of a bulk crystal in our DFT code, 2 runs (2 to 8 atoms): 5 to 13 s each on 16 vCPUs (AMD EPYC).", "r²SCAN+rVV10 relaxation of a slab in our DFT code, 3 runs (32 to 96 atoms): 194 to 1,164 s each on 16 vCPUs (AMD EPYC).", "r²SCAN+rVV10 single point of a slab in our DFT code, 3 runs (32 to 96 atoms): 16 to 227 s each on 16 vCPUs (AMD EPYC)."]}